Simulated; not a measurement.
{"formula": "La4Sn2Bi", "space_group": "I-42d", "property": "magnetic ground state among collinear orders", "method": {"name": "r²SCAN", "program": "dft", "known_error": "On metals with no moment on V to Ni or in an f shell in our tests, it told rightly whether a magnet has a net moment or is an antiferromagnet in 4 of 7, gave moments to 7 of 18 that have no magnetic order, and made weak magnets' moments several times too large. Its competing phases and elements may have used any of our builds. Put on one zero, their energies agreed within 0.13 meV per atom in nine of ten, but about one magnetic run in fifty ended in another state."}, "notes": ["The moments are spins alone, and a site's is that within a sphere whose radius is about 0.4 of its atom's shortest bond.", "The values with spin–orbit coupling rest on a further run, with no atom moved and the spins started along c. All the others leave it out.", "The polarisation is averaged over about 0.1 eV."], "caution": "Some of these results are doubtful; see the notes after them.", "structure": {"cell": {"a": 9.863, "c": 9.858}, "sites": [["La", "16e", 0.0715, 0.1785, 0.309], ["Sn", "8d", 0.3729, 0.25, 0.125], ["Bi", "4a", 0, 0, 0]], "relaxed_in": "r²SCAN", "starting_structure": "a guess, made by putting other elements into another crystal's structure, and relaxing or resizing it with learned potentials"}, "values": {"magnetic_order": "ferromagnetic", "kind_of_order_is_decided_in_this_method": false, "net_moment_μB_per_formula_unit": 0.77, "magnetisation_T": 0.038, "site_moments_μB": {"La": 0.09}, "spin_polarisation_at_fermi_level_percent": 40, "with_spin_orbit": {"net_spin_moment_μB_per_formula_unit": 0.7}, "without_it_on_the_same_k_points": {"net_spin_moment_μB_per_formula_unit": 0.65}, "list_of_orders": [{"order": "parallel spins", "energy_meV_per_magnetic_atom": 0}, {"order": "no moments", "energy_meV_per_magnetic_atom": 2.8}]}, "ground_state": {"method": "r²SCAN", "program": "dft", "energy_above_hull_meV_per_atom": 3}, "notes_on_the_results": {"notes": ["By their coarse meshes of k-points, the list's energies can be several meV off.", "The magnetic order is undecided, since the lowest states are too close to rank with confidence. One of them has no moments, and the values are for another. DFT often gives a metal weak moments that the real one lacks, so this one's may not be real.", "This is the lowest state found from seven collinear starts. The list's distances and energies, per La, are from rougher runs with fewer k-points, on the structure relaxed from parallel spins. With the full k-points, and relaxed only where that promised a gain, the best other state lies 2.0 meV per La higher."]}}